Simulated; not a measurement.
{"material": "I4/mcm CuAl₂(101) on I-42d AgGaSe₂(101)", "family": "metals on semiconductors and insulators", "design": {"substrate": "AgGaSe2", "film": "CuAl2", "fit": 1}, "method": "One abrupt interface between two stoichiometric slabs in vacuum, at 0 K, with the film strained to the substrate. Indices are on the axes of each space group's standard setting. Each crystal was relaxed beforehand in r²SCAN+rVV10 in VASP. The learned potential PET-MAD ranked its faces and endings, and with D3 chose the arrangement, and but for magnetic metals and some other magnets set the film's thinning and inner displacements and each slab's far face, which DFT holds as they are. r²SCAN+rVV10 in our DFT code (PAW, 480 eV, dipole correction) relaxed up to 6 Å on each side of the interface, and the same atoms of each slab alone, for up to three pairs of endings. The values are those of the pair with the highest work of separation less the cost of its two cuts, which is the potential's less what the bare slabs gain in DFT. Band edges are those of the unstrained bulk crystals in HSE06, plus any spin–orbit shift from r²SCAN in VASP, lined up by the atoms' potentials in each slab's middle, and followed to the interface along any field there.", "check_against_measurements": {"summary": "The barriers were compared with published measurements on 249 pairs, whatever face was measured and with a pair's two barriers related by its measured gap, and were 0.45 eV off for electrons and 0.53 for holes (root mean square), with the largest misses on wide gaps. Their differences between two substrates under one metal beat predicting none, though for electrons only narrowly without the gaps of over 5 eV, but those between two metals on one substrate didn't: they were 0.44 eV off against 0.38, though 70% of those measured at 0.2 eV or more had the right sign. The works were compared with those of 62 pairs, mostly from liquid drops on ceramics or glass and then raised by 28% (the median by which the solid metals' calculated surface energies exceed their liquids' measured surface tensions), and were 0.76 J/m² too high on average, most of all on nitrides, SiC and diamond, and their differences were worse than predicting none (1.04 against 0.54 J/m²). The dipole is unchecked. Where two metals' barriers were calculated to differ by 0.65 eV or more, the measured difference was typically a third of that, so a ranking of metals is the calculation's, and may not hold in real contacts. The 25 electron barriers that were calculated at 0.6 eV or less, with 1.5 eV or more for holes, were 0.5 eV too low on average. About a fifth of the library was added after this comparison: most of its magnets, ordered alloys and semimetals, every crystal of over 24 atoms, and those with Pr, Nd or a noble gas. Eleven electron barriers with those metals, seven of them Cr's, were then 0.77 eV off, or 0.43 without Cr on BN, which was 2.2 eV too low. Three more were stopped unfinished.", "properties": {"electron barrier": {"bar": "missed, with an error in a change of substrate of 0.63 eV, against a bar of 0.40 and 1.31 for predicting no change", "least_change_taken_as_resolved": "0.65 eV"}, "hole barrier": {"bar": "missed, with an error in a change of substrate of 0.80 eV, against a bar of 0.40 and 1.71 for predicting no change", "least_change_taken_as_resolved": "0.8 eV"}}, "failed": {"a barrier's change between two metals on one substrate": "an error of 0.44 eV, against a bar of 0.40 and 0.38 for predicting no change", "work of separation": "an error in a change of 1.04 J/m², against a bar of 0.45 and 0.54 for predicting no change"}}, "known_limit": "Against measurements of liquid metals on crystals with a gap, this method's works of separation did worse than predicting no change. They are those of ideal, clean faces, and can be many times the measured ones, above all on diamond, SiC and nitrides. Our DFT code often warns that a k-mesh, which is shifted off Γ, lacks the crystal's symmetry. For 107 bulk crystals with that warning, the HSE06 gaps were within 0.1 eV of VASP's. Its effect on the slabs is untested.", "warnings": ["Nothing tests how far the two crystals would react in time, or whether this interface could be grown. Other faces, endings or oxygen contents can give very different values."], "caution": "Some of these results are doubtful; see the notes after them.", "substrate": {"formula": "AgGaSe2", "space_group": "I-42d", "lattice_lengths_A": [5.982, 5.982, 10.955], "face": "(101)", "cells_in_the_ending": 1, "outer_planes_before_relaxing": "Ag, Se at 0.7 Å, Ag at 1.3 Å, Se at 2.1 Å", "on_the_relaxed_bare_face": "each element's outermost atom lies at a depth of 0.0 Å for Se, 0.5 Å for Ag and 2.2 Å for Ga", "hse06_gap_eV": 1.39, "r2scan_rvv10_gap_without_spin_orbit_coupling_eV": 0.83, "spin_orbit_coupling_included": true, "bare_ionisation_energy_eV": 5.78, "bare_electron_affinity_eV": 4.39}, "film": {"formula": "CuAl2", "space_group": "I4/mcm", "lattice_lengths_A": [5.99, 5.99, 4.791], "face": "(101)", "cells_in_the_ending": 1, "outer_planes_before_relaxing": "Al, Cu at 0.3 Å, Al at 0.7 Å, Al at 1.9 Å", "on_the_relaxed_bare_face": "each element's outermost atom lies at a depth of 0.0 Å for Al and 0.3 Å for Cu", "note": "The lattice lengths are the unstrained crystal's, and the bare levels the strained film's.", "bare_work_function_eV": 4.71}, "fit": "5 cells of CuAl₂(101) on 3 of AgGaSe₂(101), with [010] along [010], in 112.0 Å² and 225 atoms; the film is strained by −0.1% and −2.4% in the plane and +1.7% along its normal", "values": {"electron_barrier_eV": 0.12, "hole_barrier_eV": 1.27, "work_of_separation_J_per_m2": 1.21, "shortest_distance_across_A": 2.39, "interface_dipole_eV": 0.2}, "standard_errors": {"electron_barrier_eV": 0.2, "hole_barrier_eV": 0.2, "interface_dipole_eV": 0.2}, "definitions": {"electron_barrier_eV": "The substrate's conduction edge less the Fermi level.", "hole_barrier_eV": "The Fermi level less the substrate's valence edge.", "work_of_separation_J_per_m2": "The energy to part the interface into two relaxed slabs, with the film still strained.", "shortest_distance_across_A": "The shortest distance between an atom of the substrate and one of the film.", "interface_dipole_eV": "How far joining raises the film's levels against the substrate's, from where a common vacuum level puts them.", "standard_errors": "Rough allowances for tied endings, a field in a slab, charge in r²SCAN's bands or a semimetal's gap on the k-mesh. They aren't statistical, and leave out the method's own error."}, "search": ["the learned potential PET-MAD, with D3's dispersion, relaxed 64 placings of 2 pairs of endings, and has a work of separation of 1.28 J/m² for this one", "AgGaSe₂ ends, before relaxing and in one cell of its face, in Ag, Se at 0.7 Å, Ag at 1.3 Å, Se at 2.1 Å", "CuAl₂ ends, before relaxing and in one cell of its face, in Al, Cu at 0.3 Å, Al at 0.7 Å, Al at 1.9 Å"], "other_endings": ["in the same DFT with AgGaSe₂ ending in Se, Ga at 0.5 Å, Se at 1.2 Å, Ga at 1.8 Å, which ranks 0.19 J/m² behind: electron barrier 0.17 eV, hole barrier 1.22 eV, dipole −0.05 eV and work of separation 1.01 J/m², with a bare ionisation energy of 5.99 eV for AgGaSe₂ and Cu–Se nearest across (its joined cell's furthest atom, of Ga, moved 0.83 Å; less sure, for charge in r²SCAN's own bands)"], "bonding": "shortest distance across 2.39 Å (Al–Se, the film's atom first); contacts within 1.17 times their covalent radii and 0.7 Å of both atoms' shortest: Al–Se 3.6 per nm² at 2.39–2.70 Å, Al–Ag 10.7 per nm² at 2.51–2.94 Å, Cu–Ag 6.3 per nm² at 2.60–3.17 Å, Cu–Se 2.7 per nm² at 2.64–2.66 Å", "structure": {"cell_A": [[5.982, 0.0, 0.0], [-2.991, 18.722, 0.0], [0.0, 0.0, 51.84]], "symbols": "Se Ga Se Ga Se Ag Se Ag Se Ga Se Ga Se Ag Se Ag Se Ga Se Ga Se Ag Se Ag Se Ga Se Ga Se Ag Se Ag Se Ga Se Ga Se Ag Se Ag Se Ga Se Ga Se Ag Se Ag Se Ga Se Ga Se Ag Se Ag Se Ga Se Ga Se Ag Se Ag Se Ga Se Ga Se Ag Se Ag Se Ga Se Ga Se Ag Se Ag Se Ga Se Ga Se Ag Se Ag Se Ga Se Ga Se Ag Se Ag Se Ga Se Ga Se Ag Se Ag Se Ga Se Ga Se Ag Se Ag Se Ga Se Ga Se Ag Se Ag Al Cu Al Al Cu Al Al Cu Al Al Cu Al Al Cu Al Al Cu Al Al Cu Al Al Cu Al Al Cu Al Al Cu Al Al Cu Al Al Cu Al Al Cu Al Al Cu Al Al Cu Al Al Cu Al Al Cu Al Al Cu Al Al Cu Al Al Cu Al Al Cu Al Al Cu Al Al Cu Al Al Cu Al Al Cu Al Al Cu Al Al Cu Al Al Cu Al Al Cu Al Al Cu Al Al Cu Al Al Cu Al Al Cu Al Al Cu Al Al Cu Al", "substrate_atoms": 120, "positions_from_the_learned_potential_A": [[-1.4, 16.45, 6.76], [-0.35, 18.21, 7.85], [1.62, 14.08, 7.58], [2.99, 15.87, 8.44], [1.63, 17.84, 9.07], [0.16, 13.7, 9.74], [-1.71, 15.42, 10.46], [-0.0, 17.33, 11.08], [1.5, 13.1, 11.93], [2.99, 14.93, 12.43], [1.68, 16.85, 13.08], [-0.0, 12.53, 13.74], [-1.5, 14.36, 14.24], [-0.0, 16.36, 15.05], [-1.68, 18.28, 15.71], [2.99, 13.96, 16.37], [1.5, 15.97, 17.18], [2.99, 17.8, 17.68], [-1.31, 13.47, 18.33], [-0.0, 15.39, 18.99], [-1.5, 17.22, 19.49], [2.99, 12.99, 20.3], [1.31, 14.91, 20.96], [2.99, 16.83, 21.62], [-1.5, 12.59, 22.43], [-0.0, 14.42, 22.93], [-1.31, 16.34, 23.58], [-0.0, 18.26, 24.24], [1.5, 13.85, 24.74], [2.99, 15.86, 25.55], [1.31, 17.77, 26.21], [0.11, 13.35, 26.89], [-1.43, 15.35, 27.66], [0.07, 17.2, 28.18], [1.6, 12.88, 29.02], [3.02, 14.81, 29.45], [1.82, 16.87, 29.83], [0.26, 11.99, 31.18], [-1.69, 14.45, 31.52], [0.03, 16.64, 31.63], [4.58, 3.97, 6.76], [-0.35, 5.73, 7.85], [1.62, 1.6, 7.58], [2.99, 3.38, 8.44], [1.63, 5.36, 9.07], [0.16, 1.22, 9.74], [4.27, 2.93, 10.46], [-0.0, 4.85, 11.08], [1.5, 0.62, 11.93], [2.99, 2.45, 12.43], [1.68, 4.37, 13.08], [-0.0, 0.05, 13.74], [4.49, 1.88, 14.24], [-0.0, 3.88, 15.05], [4.3, 5.8, 15.71], [2.99, 1.48, 16.37], [1.5, 3.49, 17.18], [2.99, 5.32, 17.68], [4.67, 0.99, 18.33], [-0.0, 2.91, 18.99], [4.49, 4.74, 19.49], [2.99, 0.51, 20.3], [1.31, 2.43, 20.96], [2.99, 4.34, 21.62], [4.49, 0.11, 22.43], [-0.0, 1.94, 22.93], [4.67, 3.86, 23.58], [-0.0, 5.78, 24.24], [1.5, 1.37, 24.74], [2.99, 3.37, 25.55], [1.31, 5.29, 26.21], [0.23, 0.77, 26.96], [4.59, 2.8, 27.55], [0.03, 4.66, 28.11], [1.79, 0.36, 29.04], [3.23, 2.25, 29.45], [1.73, 4.15, 29.77], [-2.25, 18.64, 31.53], [4.99, 2.09, 31.19], [0.09, 5.43, 31.6], [1.59, 10.21, 6.76], [2.64, 11.97, 7.85], [4.61, 7.84, 7.58], [0.0, 9.62, 8.44], [-1.36, 11.6, 9.07], [3.15, 7.46, 9.74], [1.28, 9.18, 10.46], [2.99, 11.09, 11.08], [4.49, 6.86, 11.93], [-0.0, 8.69, 12.43], [-1.31, 10.61, 13.08], [2.99, 6.29, 13.74], [1.5, 8.12, 14.24], [2.99, 10.12, 15.05], [1.31, 12.04, 15.71], [-0.0, 7.72, 16.37], [-1.5, 9.73, 17.18], [-0.0, 11.56, 17.68], [1.68, 7.23, 18.33], [2.99, 9.15, 18.99], [1.5, 10.98, 19.49], [-0.0, 6.75, 20.3], [4.3, 8.67, 20.96], [-0.0, 10.59, 21.62], [1.5, 6.35, 22.43], [2.99, 8.18, 22.93], [1.68, 10.1, 23.58], [2.99, 12.02, 24.24], [4.49, 7.61, 24.74], [-0.0, 9.62, 25.55], [-1.68, 11.53, 26.21], [3.09, 7.12, 26.91], [1.5, 9.12, 27.65], [2.91, 11.04, 28.12], [4.61, 6.5, 28.97], [-0.09, 8.56, 29.37], [-1.55, 10.43, 29.91], [3.27, 5.8, 31.3], [0.91, 8.06, 31.52], [3.19, 10.2, 32.25], [1.18, 0.28, 45.08], [5.43, 1.93, 44.88], [1.41, 18.39, 44.55], [-2.56, 17.0, 43.28], [-0.53, 3.5, 42.92], [0.47, 1.25, 42.58], [1.51, 18.54, 41.38], [2.46, 16.23, 41.03], [4.49, 2.7, 40.72], [0.44, 1.3, 39.47], [2.49, 17.72, 39.15], [3.44, 0.44, 38.82], [4.52, 2.77, 37.59], [5.43, 0.48, 37.25], [1.53, 16.86, 36.88], [3.39, 0.49, 35.76], [5.48, 1.98, 35.3], [-2.57, 18.4, 35.1], [1.44, 16.95, 33.88], [-0.41, 3.48, 33.31], [4.46, 1.01, 33.25], [1.18, 15.26, 45.08], [-0.55, 16.91, 44.88], [-1.58, 14.64, 44.55], [0.43, 13.25, 43.28], [-0.53, 18.48, 42.92], [0.47, 16.23, 42.58], [-1.48, 14.8, 41.38], [-0.53, 12.49, 41.03], [-1.49, 17.68, 40.72], [0.44, 16.28, 39.47], [-0.5, 13.97, 39.15], [3.44, 15.41, 38.82], [-1.48, 17.75, 37.61], [-0.53, 15.45, 37.25], [-1.47, 13.14, 36.94], [3.46, 15.42, 35.66], [-0.55, 16.91, 35.36], [0.39, 14.58, 34.97], [-1.47, 13.15, 33.79], [-0.52, 18.45, 33.48], [-1.99, 16.53, 33.21], [-1.81, 11.51, 45.08], [2.44, 13.16, 44.88], [1.41, 10.9, 44.55], [3.42, 9.51, 43.28], [2.46, 14.73, 42.92], [3.46, 12.49, 42.58], [1.51, 11.05, 41.38], [2.46, 8.74, 41.03], [1.5, 13.94, 40.72], [3.43, 12.53, 39.47], [2.49, 10.23, 39.15], [0.45, 11.67, 38.82], [1.51, 14.01, 37.56], [2.47, 11.72, 37.27], [1.49, 9.42, 36.96], [0.45, 11.73, 35.73], [2.48, 13.19, 35.35], [3.51, 10.92, 35.08], [1.5, 9.45, 34.07], [2.39, 14.67, 33.35], [1.63, 12.22, 33.29], [1.18, 7.77, 45.08], [-0.55, 9.42, 44.88], [4.4, 7.15, 44.55], [0.43, 5.76, 43.28], [-0.53, 10.99, 42.92], [0.47, 8.74, 42.58], [4.5, 7.31, 41.38], [-0.53, 5.0, 41.03], [-1.49, 10.19, 40.72], [0.44, 8.79, 39.47], [-0.5, 6.48, 39.15], [3.44, 7.92, 38.82], [-1.47, 10.25, 37.62], [-0.53, 7.95, 37.26], [4.51, 5.65, 36.92], [3.41, 8.0, 35.71], [-0.53, 9.42, 35.38], [0.46, 7.08, 35.09], [4.49, 5.69, 33.77], [-0.51, 10.92, 33.48], [-1.05, 8.34, 33.13], [4.17, 4.02, 45.08], [2.44, 5.68, 44.88], [1.41, 3.41, 44.55], [3.42, 2.02, 43.28], [2.46, 7.24, 42.92], [3.46, 5.0, 42.58], [1.51, 3.56, 41.38], [2.46, 1.25, 41.03], [1.5, 6.45, 40.72], [3.43, 5.04, 39.47], [2.49, 2.74, 39.15], [0.45, 4.18, 38.82], [1.53, 6.51, 37.6], [2.48, 4.21, 37.26], [1.47, 1.95, 36.91], [0.45, 4.27, 35.66], [2.49, 5.72, 35.36], [3.54, 3.43, 35.07], [1.58, 1.94, 33.87], [2.62, 7.3, 33.39], [1.9, 4.58, 33.26]], "relaxed_positions_A": [[-1.4, 16.45, 6.76], [-0.35, 18.21, 7.85], [1.62, 14.08, 7.58], [2.99, 15.87, 8.44], [1.63, 17.84, 9.07], [0.16, 13.7, 9.74], [-1.71, 15.42, 10.46], [-0.0, 17.33, 11.08], [1.5, 13.1, 11.93], [2.99, 14.93, 12.43], [1.68, 16.85, 13.08], [0.0, 12.53, 13.74], [-1.5, 14.36, 14.24], [0.0, 16.36, 15.05], [-1.68, 18.28, 15.71], [2.99, 13.96, 16.37], [1.5, 15.97, 17.18], [2.99, 17.8, 17.68], [-1.31, 13.47, 18.33], [0.0, 15.39, 18.99], [-1.5, 17.22, 19.49], [2.99, 12.99, 20.3], [1.31, 14.91, 20.96], [2.99, 16.83, 21.62], [-1.5, 12.59, 22.43], [0.0, 14.42, 22.93], [-1.31, 16.34, 23.58], [0.0, 18.26, 24.24], [1.5, 13.85, 24.74], [2.99, 15.86, 25.55], [1.31, 17.77, 26.21], [0.11, 13.36, 26.9], [-1.43, 15.36, 27.65], [0.05, 17.2, 28.17], [1.62, 12.89, 28.99], [3.03, 14.82, 29.46], [1.81, 16.87, 29.81], [0.27, 11.99, 31.19], [-1.68, 14.44, 31.51], [0.07, 16.63, 31.66], [4.58, 3.97, 6.76], [-0.35, 5.73, 7.85], [1.62, 1.6, 7.58], [2.99, 3.38, 8.44], [1.63, 5.36, 9.07], [0.16, 1.22, 9.74], [4.27, 2.93, 10.46], [-0.0, 4.85, 11.08], [1.5, 0.62, 11.93], [2.99, 2.45, 12.43], [1.68, 4.37, 13.08], [0.0, 0.05, 13.74], [4.49, 1.88, 14.24], [0.0, 3.88, 15.05], [4.3, 5.8, 15.71], [2.99, 1.48, 16.37], [1.5, 3.49, 17.18], [2.99, 5.32, 17.68], [4.67, 0.99, 18.33], [0.0, 2.91, 18.99], [4.49, 4.74, 19.49], [2.99, 0.51, 20.3], [1.31, 2.43, 20.96], [2.99, 4.34, 21.62], [4.49, 0.11, 22.43], [0.0, 1.94, 22.93], [4.67, 3.86, 23.58], [0.0, 5.78, 24.24], [1.5, 1.37, 24.74], [2.99, 3.37, 25.55], [1.31, 5.29, 26.21], [0.22, 0.79, 26.97], [4.59, 2.81, 27.55], [0.03, 4.66, 28.12], [1.78, 0.35, 29.02], [3.23, 2.24, 29.47], [1.75, 4.17, 29.75], [-2.21, 18.61, 31.53], [4.98, 2.06, 31.21], [0.06, 5.32, 31.62], [1.59, 10.21, 6.76], [2.64, 11.97, 7.85], [4.61, 7.84, 7.58], [0.0, 9.62, 8.44], [-1.36, 11.6, 9.07], [3.15, 7.46, 9.74], [1.28, 9.18, 10.46], [2.99, 11.09, 11.08], [4.49, 6.86, 11.93], [0.0, 8.69, 12.43], [-1.31, 10.61, 13.08], [2.99, 6.29, 13.74], [1.5, 8.12, 14.24], [2.99, 10.12, 15.05], [1.31, 12.04, 15.71], [0.0, 7.72, 16.37], [-1.5, 9.73, 17.18], [0.0, 11.56, 17.68], [1.68, 7.23, 18.33], [2.99, 9.15, 18.99], [1.5, 10.98, 19.49], [0.0, 6.75, 20.3], [4.3, 8.67, 20.96], [0.0, 10.59, 21.62], [1.5, 6.35, 22.43], [2.99, 8.18, 22.93], [1.68, 10.1, 23.58], [2.99, 12.02, 24.24], [4.49, 7.61, 24.74], [0.0, 9.62, 25.55], [-1.68, 11.53, 26.21], [3.1, 7.11, 26.92], [1.51, 9.12, 27.65], [2.93, 11.03, 28.14], [4.62, 6.51, 28.97], [-0.06, 8.54, 29.38], [-1.54, 10.41, 29.92], [3.26, 5.8, 31.34], [0.9, 7.98, 31.54], [3.19, 10.19, 32.28], [1.18, 0.32, 45.12], [5.43, 1.98, 44.93], [1.41, 18.43, 44.6], [-2.56, 17.04, 43.33], [-0.54, 3.54, 42.97], [0.47, 1.3, 42.63], [1.51, 18.59, 41.43], [2.46, 16.28, 41.07], [4.49, 2.75, 40.77], [0.44, 1.35, 39.52], [2.49, 17.76, 39.19], [3.44, 0.48, 38.87], [4.53, 2.79, 37.64], [5.44, 0.5, 37.29], [1.53, 16.89, 36.9], [3.39, 0.49, 35.77], [5.49, 1.96, 35.34], [-2.58, 18.38, 35.12], [1.45, 16.93, 33.92], [-0.41, 3.45, 33.37], [4.44, 1.01, 33.28], [1.18, 15.3, 45.12], [-0.56, 16.95, 44.93], [-1.58, 14.69, 44.6], [0.43, 13.3, 43.33], [-0.54, 18.52, 42.97], [0.47, 16.28, 42.63], [-1.48, 14.84, 41.43], [-0.53, 12.53, 41.07], [-1.49, 17.73, 40.77], [0.44, 16.32, 39.52], [-0.5, 14.02, 39.19], [3.44, 15.46, 38.87], [-1.48, 17.77, 37.65], [-0.54, 15.46, 37.29], [-1.46, 13.15, 36.96], [3.45, 15.43, 35.68], [-0.56, 16.91, 35.4], [0.42, 14.58, 35.02], [-1.45, 13.13, 33.87], [-0.54, 18.43, 33.51], [-1.97, 16.49, 33.21], [-1.81, 11.56, 45.12], [2.44, 13.21, 44.93], [1.41, 10.94, 44.6], [3.42, 9.55, 43.33], [2.46, 14.78, 42.97], [3.46, 12.53, 42.63], [1.51, 11.1, 41.43], [2.46, 8.79, 41.07], [1.5, 13.98, 40.77], [3.43, 12.58, 39.52], [2.49, 10.27, 39.19], [0.45, 11.72, 38.87], [1.52, 14.02, 37.61], [2.48, 11.73, 37.32], [1.5, 9.44, 37.0], [0.45, 11.72, 35.75], [2.5, 13.19, 35.39], [3.5, 10.9, 35.12], [1.5, 9.44, 34.11], [2.43, 14.64, 33.39], [1.61, 12.22, 33.3], [1.18, 7.81, 45.12], [-0.56, 9.47, 44.93], [4.4, 7.2, 44.6], [0.43, 5.81, 43.33], [-0.54, 11.03, 42.97], [0.47, 8.79, 42.63], [4.5, 7.35, 41.43], [-0.53, 5.04, 41.07], [-1.49, 10.24, 40.77], [0.44, 8.83, 39.52], [-0.5, 6.53, 39.19], [3.44, 7.97, 38.87], [-1.45, 10.28, 37.68], [-0.53, 7.96, 37.31], [4.51, 5.68, 36.95], [3.41, 8.0, 35.75], [-0.53, 9.42, 35.44], [0.44, 7.06, 35.14], [4.5, 5.67, 33.8], [-0.51, 10.89, 33.5], [-1.04, 8.33, 33.18], [4.17, 4.07, 45.12], [2.44, 5.72, 44.93], [1.41, 3.45, 44.6], [3.42, 2.06, 43.33], [2.46, 7.29, 42.97], [3.46, 5.04, 42.63], [1.51, 3.61, 41.43], [2.46, 1.3, 41.07], [1.5, 6.49, 40.77], [3.43, 5.09, 39.52], [2.49, 2.78, 39.19], [0.45, 4.23, 38.87], [1.54, 6.53, 37.65], [2.48, 4.24, 37.31], [1.49, 1.95, 36.94], [0.44, 4.26, 35.72], [2.49, 5.72, 35.41], [3.53, 3.42, 35.13], [1.59, 1.93, 33.92], [2.61, 7.29, 33.44], [1.9, 4.57, 33.31]], "largest_force_eV_per_A": 0.025}, "notes_on_the_results": {"warnings": ["The Fermi level has reached r²SCAN's own conduction band, whose carriers hold it back, so the barriers are less sure. The edges are read just behind the relaxed atoms.", "The joined cell has rearranged, moving an atom of Ag in AgGaSe₂ by 1.6 Å, and another search could end elsewhere."]}, "run_times": ["structure search with the learned potential PET-MAD and D3 (225 atoms): 879 s on 16 vCPUs (AMD EPYC).", "r²SCAN+rVV10 potentials and edges of a bulk crystal in our DFT code (8 atoms): 7 s on 16 vCPUs (Intel Xeon).", "HSE06 band edges of a bulk crystal in our DFT code (8 atoms): 15 s on 16 vCPUs (AMD EPYC).", "r²SCAN+rVV10 relaxation of a slab in our DFT code, 5 runs (105 to 225 atoms): 310 to 1,508 s each on 16 vCPUs (Intel Xeon).", "r²SCAN+rVV10 single point of a slab in our DFT code, 2 runs (225 atoms): 280 to 290 s each on 60 vCPUs (Intel Xeon).", "r²SCAN+rVV10 single point of a slab in our DFT code, 3 runs (105 to 120 atoms): 94 to 299 s each on 16 vCPUs (AMD EPYC, Intel Xeon)."]}